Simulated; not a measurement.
{"series": "Bi at the Σ5 (310)[001] symmetric tilt boundary of fcc metals", "what_changes": "the host", "about": "These values are gathered from the members' own records, and the series may have further members that aren't given here. A pair of members is compared in the methods that have both. The methods disagree on it if two put it in opposite orders, each by more than any stated margin, and it's otherwise too close to tell if one is within that margin. Signs are counted likewise. A percentage is null where the mean size is within the margin. Agreement between methods doesn't show that they're right.", "quantities": [{"quantity": "segregation energy, in eV: the guest's lowest form at the boundary less its lowest in the bulk, so negative where it's bound", "methods_and_checks": [{"for": ["Ni"], "about": "In our tests on 14 cases in metals, twice the area moved the lowest segregation energy by 0.04 eV on average (6% of the mean size, and at most 0.20 eV), and the change in the work of separation by 0.05 eV on average (5% of the mean size, and at most 0.39 eV). Harder searches on other potentials found a form over 0.05 eV lower, in the bulk or at the boundary, in none of 40 random cases, and on the faces in 1 of 40. This sort missed its lab check, of segregation energies in metals. Differences between guests' enthalpies in one metal were off by 0.43 eV, or 139% of their measured size. The median of three of our higher-energy boundaries stood for a polycrystal. Ours is the lowest site's energy at 0 K, while a measurement is made hot, and averages over many sites."}, {"for": ["Cu", "Au"], "about": "r²SCAN relaxations, from a learned potential's search, with the other methods as single points on those structures, scaled to their own lattices. They're at 0 K, with one guest in a small periodic cell. In our tests on 14 cases in metals, twice the area moved the lowest segregation energy by 0.04 eV on average (6% of the mean size, and at most 0.20 eV), and the change in the work of separation by 0.05 eV on average (5% of the mean size, and at most 0.39 eV). Harder searches on other potentials found a form over 0.05 eV lower, in the bulk or at the boundary, in none of 40 random cases, and on the faces in 1 of 40. This sort missed its lab check, of segregation energies in metals. Differences between guests' enthalpies in one metal were off by 0.43 eV, or 139% of their measured size. The median of three of our higher-energy boundaries stood for a polycrystal. Ours is the lowest site's energy at 0 K, while a measurement is made hot, and averages over many sites."}], "members": [{"member": "Ni"}, {"member": "Cu", "r²SCAN": -1.56, "PBEsol": -1.6, "RPBE": -1.36}, {"member": "Au", "r²SCAN": -0.91, "PBEsol": -1.03, "RPBE": -0.76}]}, {"quantity": "change in the ideal work of separation, in eV for each guest, when the boundary is parted into two free faces, with the guest in its lowest form on or just under either face", "methods_and_checks": [{"for": ["Ni"], "about": "In our tests on 14 cases in metals, twice the area moved the lowest segregation energy by 0.04 eV on average (6% of the mean size, and at most 0.20 eV), and the change in the work of separation by 0.05 eV on average (5% of the mean size, and at most 0.39 eV). Harder searches on other potentials found a form over 0.05 eV lower, in the bulk or at the boundary, in none of 40 random cases, and on the faces in 1 of 40. This sort passed its lab check, of the sign of a guest's effect on cohesion in metals. Most of those measurements are loose, and the size of the change is unchecked."}, {"for": ["Cu", "Au"], "about": "r²SCAN relaxations, from a learned potential's search, with the other methods as single points on those structures, scaled to their own lattices. They're at 0 K, with one guest in a small periodic cell. In our tests on 14 cases in metals, twice the area moved the lowest segregation energy by 0.04 eV on average (6% of the mean size, and at most 0.20 eV), and the change in the work of separation by 0.05 eV on average (5% of the mean size, and at most 0.39 eV). Harder searches on other potentials found a form over 0.05 eV lower, in the bulk or at the boundary, in none of 40 random cases, and on the faces in 1 of 40. This sort passed its lab check, of the sign of a guest's effect on cohesion in metals. Most of those measurements are loose, and the size of the change is unchecked."}], "members": [{"member": "Ni"}, {"member": "Cu", "r²SCAN": -1.71, "PBEsol": -1.47, "RPBE": -1.27}, {"member": "Au", "r²SCAN": -0.79, "PBEsol": -0.7, "RPBE": -0.43}]}]}